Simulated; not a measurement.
{"formula": "Tl2MoO2F4", "space_group": "Ama2", "property": "effective masses", "method": {"name": "r²SCAN without spin–orbit coupling or phonons, as the bare bands' conductivity masses, averaged over each edge's carriers at 300 K", "program": "The DFT code and BoltzTraP2 26.3.1"}, "notes": ["A carrier's mass is the harmonic mean over directions.", "The distance to the next band is the least at one k-point, among the states within 0.1 eV of the edge.", "A density-of-states mass gives the effective density of states at 300 K, and can lie under the conductivity mass where a band isn't parabolic.", "Coordinates of k are in the reciprocal axes of the conventional cell.", "The remaining notes are on the crystal's structure and ground state.", "In a wide-gap oxide of Ti, V, Nb, Ta, Mo or W, the gap in r²SCAN is typically 0 to 15% below the measured edge of absorption, by our tests."], "caution": "Some of these results are doubtful; see the notes after them.", "structure": {"cell": {"a": 6.79, "b": 14.496, "c": 6.152}, "sites": [["Tl", "4b", 0.25, 0.0597, 0], ["Tl", "4b", 0.25, 0.2377, 0.485], ["Mo", "4b", 0.25, 0.3823, 0.9925], ["O", "8c", 0.0538, 0.3773, 0.1686], ["F", "4b", 0.25, 0.0105, 0.4376], ["F", "4b", 0.25, 0.248, 0.9466], ["F", "8c", 0.0615, 0.3742, 0.7281]], "relaxed_in": "r²SCAN", "starting_structure": "a guess, made by putting other elements into another crystal's structure, and relaxing or resizing it with learned potentials"}, "values": {"electron_mass_mₑ": 8.1, "electron_masses_by_direction_mₑ": {"along c": 7.2, "along b": 8.6, "along a": 8.6}, "electron_density_of_states_mass_mₑ": 6.2, "effective_density_of_conduction_states_at_300_K_per_cm3": 3.9e+20, "conduction_bottom_at": "zone-boundary point k = (0, 1, 0)", "distance_to_the_next_conduction_band_eV": 0.02, "hole_mass_mₑ": 2.2, "hole_masses_by_direction_mₑ": {"along a": 1.1, "along c": 2.4, "along b": 17}, "hole_density_of_states_mass_mₑ": 6.9, "effective_density_of_valence_states_at_300_K_per_cm3": 4.6e+20, "valence_top_at": "zone-boundary point k = (0, 0.5, 0.5)", "distance_to_the_next_valence_band_eV": 0.0}, "ground_state": {"method": "r²SCAN", "program": "dft", "energy_above_hull_meV_per_atom": 0, "magnetic_order": "none"}, "notes_on_the_results": {"on_the_method": {"known_error": "We have no test on bands as narrow as its electrons', whose masses depend strongly on the functional, and whose real carriers often hop as small polarons, while in our tests the holes' masses of nine semiconductors were 13% off HSE06's."}}, "run_times": {"this_property": ["r²SCAN single point with band energies, 5 runs (18 atoms, 36 k-points): from 8 s (bands at 40 k-points) to 31 s (bands at 320 k-points) on 16 vCPUs, summing to 99 s.", "BoltzTraP2, band interpolation and Boltzmann transport (18 atoms, 8 bands, 488 irreducible k-points): 4 s on 4 vCPUs (AMD EPYC).", "Together these used 27 vCPU-minutes."]}}